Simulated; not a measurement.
{"series": "Adsorption of the hydrides of C, N, O and F on Si(100)-(2×1), with one Cl on each dimer atom", "what_changes": "the element", "about": "These values are gathered from the members' own records, and the series may have further members that aren't given here. A pair of members is compared in the methods that have both. The methods disagree on it if two put it in opposite orders, each by more than any stated margin, and it's otherwise too close to tell if one is within that margin. Signs are counted likewise. A percentage is null where the mean size is within the margin. Agreement between methods doesn't show that they're right.", "quantities": [{"quantity": "adsorption energy, in eV", "methods_and_checks": ["Plane-wave PAW DFT, with one adsorbate in a periodic slab's cell. A learned potential proposed the poses, r²SCAN+rVV10 relaxed the best, and the other functionals took its lowest structure, which they relaxed again on metals and left as it was elsewhere, so another form may be lower in them. Each value is for the lowest structure found in which the adsorbate stays whole, counted from the clean slab and the free adsorbate, and is negative for binding. A member that reacted in every start, or in effect in its lowest structure, is missing. Reactions weren't searched for and no barrier was calculated, so a member with no remark on a lower product may be only metastable too. Members can also differ in their cell, as each one's coverage shows, and unlike surfaces in their slab's thickness and in how fully they're ended."], "members": [{"member": "CH4", "note": "0.8 per nm²; no bond to the surface; its class is unchecked against measurements", "r²SCAN+rVV10": -0.11, "rev-vdW-DF2": -0.1, "RPBE-D3": -0.11, "HSE06-D3": -0.12, "ωB97M-V": -0.12}, {"member": "NH3", "note": "0.8 per nm²; N bonded to the surface's Si at 2.18 Å, hydrogen-bonded, reaching below the outermost atoms; its class is unchecked against measurements", "r²SCAN+rVV10": -0.25, "rev-vdW-DF2": -0.21, "RPBE-D3": -0.12, "HSE06-D3": -0.26, "ωB97M-V": -0.26}, {"member": "H2O", "note": "0.8 per nm²; hydrogen-bonded, reaching below the outermost atoms; its class is unchecked against measurements", "r²SCAN+rVV10": -0.39, "rev-vdW-DF2": -0.32, "RPBE-D3": -0.2, "HSE06-D3": -0.32, "ωB97M-V": -0.44}, {"member": "HF", "note": "0.8 per nm²; hydrogen-bonded, reaching below the outermost atoms; its class is unchecked against measurements", "r²SCAN+rVV10": -0.3, "rev-vdW-DF2": -0.21, "RPBE-D3": -0.07, "HSE06-D3": -0.17, "ωB97M-V": -0.3}], "agreement": {"margin": 0.05, "all methods": {"on_each_member's_sign": {"agree": 4, "disagree": 0}, "on_each_pair's_order": {"agree": 3, "disagree": 0, "too_close_to_tell": 3}}, "rev-vdW-DF2 against r²SCAN+rVV10": {"on_each_member's_sign": {"agree": 4, "disagree": 0}, "on_each_pair's_order": {"agree": 5, "disagree": 0, "too_close_to_tell": 1}, "mean_difference": 0.0525, "mean_absolute_difference_as_percent_of_the_mean_size": 20.0, "mean_absolute_difference_in_changes_between_members_as_percent_of_their_mean_size": 30.3}, "RPBE-D3 against r²SCAN+rVV10": {"on_each_member's_sign": {"agree": 4, "disagree": 0}, "on_each_pair's_order": {"agree": 3, "disagree": 0, "too_close_to_tell": 3}, "mean_difference": 0.138, "mean_absolute_difference_as_percent_of_the_mean_size": 52.4, "mean_absolute_difference_in_changes_between_members_as_percent_of_their_mean_size": 84.3}, "HSE06-D3 against r²SCAN+rVV10": {"on_each_member's_sign": {"agree": 4, "disagree": 0}, "on_each_pair's_order": {"agree": 4, "disagree": 0, "too_close_to_tell": 2}, "mean_difference": 0.045, "mean_absolute_difference_as_percent_of_the_mean_size": 21.0, "mean_absolute_difference_in_changes_between_members_as_percent_of_their_mean_size": 56.2}, "ωB97M-V against r²SCAN+rVV10": {"on_each_member's_sign": {"agree": 4, "disagree": 0}, "on_each_pair's_order": {"agree": 5, "disagree": 0, "too_close_to_tell": 1}, "mean_difference": -0.0175, "mean_absolute_difference_as_percent_of_the_mean_size": 6.7, "mean_absolute_difference_in_changes_between_members_as_percent_of_their_mean_size": 16.9}}}]}